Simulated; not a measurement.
{"formula": "Fr2KSbBr6", "space_group": "Fm-3m", "property": "effective masses", "method": {"name": "r²SCAN+rVV10 without spin–orbit coupling or phonons, as the bare bands' conductivity masses, averaged over each edge's carriers at 300 K", "program": "The DFT code and BoltzTraP2 26.3.1", "known_error": "In our tests against HSE06 with spin–orbit coupling, r²SCAN's mean masses were 8% off for the electrons of 12 semiconductors and 13% off for the holes of nine, which were mostly too light."}, "notes": ["The distance to the next band is the least at one k-point, among the states within 0.1 eV of the edge.", "Spin–orbit coupling on its heavy atoms can change the masses markedly.", "The remaining notes are on the crystal's structure and ground state.", "Nearly all the compounds of Fr from which the hull is built are copies of like elements' compounds, so a missing competing phase is likelier than usual.", "The gap of a halide in r²SCAN+rVV10 is typically 25 to 35% too narrow, by our tests.", "With spin–orbit coupling a gap in r²SCAN+rVV10 is usually too narrow, so it needn't be nearer the real one than the gap without."], "values": {"electron_mass_mₑ": 0.58, "electron_density_of_states_mass_mₑ": 1.4, "effective_density_of_conduction_states_at_300_K_per_cm3": 4.2e+19, "conduction_bottom_at": "L", "distance_to_the_next_conduction_band_eV": 0.51, "hole_mass_mₑ": 2.8, "hole_density_of_states_mass_mₑ": 8.8, "effective_density_of_valence_states_at_300_K_per_cm3": 6.5e+20, "valence_top_at": "L", "distance_to_the_next_valence_band_eV": 0.85}, "structure": {"cell": {"a": 11.683}, "sites": [["Fr", "8c", 0.25, 0.25, 0.25], ["K", "4a", 0, 0, 0], ["Sb", "4b", 0.5, 0.5, 0.5], ["Br", "24e", 0.2619, 0, 0]], "relaxed_in": "r²SCAN+rVV10", "starting_structure": "a guess, made by putting other elements into another crystal's structure, with its cell estimated from like compounds, by learned potentials and a fit to DFT's volumes"}, "ground_state": {"method": "r²SCAN+rVV10", "program": "dft", "energy_above_hull_meV_per_atom": 35, "magnetic_order": "none"}, "run_times": {"this_property": ["r²SCAN+rVV10 single point with band energies, 2 runs (10 atoms, 3×3×3 k-mesh): 21 s (bands at 10 k-points) and 36 s (bands at 8 k-points) on 4 vCPUs (Intel Xeon).", "r²SCAN+rVV10 single point with band energies, 4 runs (10 atoms, 3×3×3 k-mesh): from 23 s (bands at 65 k-points) to 69 s (bands at 320 k-points) on 16 vCPUs, summing to 2.5 min.", "BoltzTraP2, band interpolation and Boltzmann transport (10 atoms, 4 bands, 178 irreducible k-points): 5 s on 4 vCPUs (AMD EPYC).", "Together these used 44 vCPU-minutes."]}}